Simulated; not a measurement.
{"formula": "Nb5AlSb2", "space_group": "I4/mcm", "property": "pair of antisites", "of": {"defect": "Al and Sb on each other's sites", "charge": 0}, "method": {"name": "r²SCAN supercell, relaxed in a fixed cell", "program": "dft", "known_error": "It wasn't checked against measurement; in our tests larger cells changed it by up to 0.52 eV, and may change it by more where the two atoms aren't neighbours or leave their sites."}, "notes": ["Two nearby atoms of unlike elements, from among Al, Nb and Sb, were exchanged in a supercell of 48 atoms that repeats every 10.6 Å, and all atoms were relaxed in the fixed cell.", "An element's sites are numbered in the order in which the structure lists them.", "The values leave out spin–orbit coupling."], "values": {"energy_to_exchange_two_nearby_atoms_eV": 0.65}, "structure": {"cell": {"a": 10.597, "c": 5.237}, "sites": [["Nb", "4b", 0, 0.5, 0.25], ["Nb", "16k", 0.0726, 0.2203, 0], ["Al", "4a", 0, 0, 0.25], ["Sb", "8h", 0.1683, 0.6683, 0]], "relaxed_in": "r²SCAN", "starting_structure": "a guess, made by putting other elements into another crystal's structure, and relaxing or resizing it with learned potentials"}, "ground_state": {"method": "r²SCAN", "program": "dft", "energy_above_hull_meV_per_atom": 15, "magnetic_order": "none"}, "notes_on_the_results": {"notes": ["The cheapest pair is Al–Sb (4.15 Å), whose exchange takes 0.65 eV.", "The mean distance to the atoms that were nearest to each site goes from 2.75 to 2.82 Å with Sb on Al's site (8 Nb and 2 Al, which end at 2.69 to 2.85 Å) and from 2.91 to 2.86 Å with Al on Sb's site (10 Nb, which end at 2.75 to 3.01 Å).", "A learned potential (PET-OMat) gave DFT its first guess, and found no other low minimum by pushing the atoms around this pair, leaving aside any in which it goes back. Further pairs were relaxed only with that potential, which puts Nb2–Sb (2.81 Å), Nb1–Sb (2.84 Å), Al–Nb1 (5.91 Å) and 4 more higher, though it can misrank them."]}, "run_times": {"this_property": ["The learned potential PET-OMat, relaxations of a supercell with an antisite pair (48 atoms, 8 defect positions): 21 s on 16 vCPUs (AMD EPYC).", "r²SCAN relaxation in a fixed cell, 2 runs (48 atoms, 16 k-points): 31 s (4 steps) and 38 s (5 steps) on 16 vCPUs (AMD EPYC).", "r²SCAN single point, 4 runs: from 42 s (16 atoms, 600 k-points) to 3.6 min (48 atoms, 200 k-points) on 16 vCPUs, summing to 6.4 min.", "r²SCAN single point (16 atoms, 48 k-points): 13 s on 4 vCPUs (Intel Xeon).", "Together these used 2.1 vCPU-hours.", "Its runs, timed or not, include those on the perfect crystal."]}}